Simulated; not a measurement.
{"property": "how strain changes a point defect's energies", "host": "α-quartz", "formula": "SiO2", "defect": "Ga on a site of Si paired with Mg on a site of Si", "symbol": "Ga_Si–Mg_Si", "method": "Plane-wave PAW DFT, in a supercell of 144 sites with one k-point away from Γ, Gaussian smearing of 0.01 eV and no symmetry, at 0 K and without vibrations, dispersion or spin–orbit coupling. Each charge starts from its own lowest site, structure and spin, which a search of many sites, rebonded shapes and random moves had found in r²SCAN and HSE06, without strain and with an older build. HSE06 relaxed the atoms to 0.005 eV/Å without strain, and to 0.01 at each strain of the series. DD-r²SCAN and r²SCAN each moved the atoms again, without strain. Each method has its own lattice and elastic constants, and its cutoff's middle is 510 eV in HSE06, 570 eV in DD-r²SCAN and 570 eV in r²SCAN. DD-r²SCAN is a dielectric-dependent global hybrid on r²SCAN, whose 41.7% of exact exchange is the inverse of r²SCAN's optical permittivity. G₀W₀ gives only the slope of the host's gap, on r²SCAN's orbitals and lattice and among 4×4×2 k-points, and warned that its gap or screening isn't converged. Each relaxed cell was searched for lower electronic states, with an open shell's net spin held. A strained one starts from the unstrained structure and magnetic order, so another form may come lower under strain. Dipoles come from the stress less the perfect supercell's, averaged over the defect's own symmetry. Charged formation energies have Kumagai and Oba's correction, with r²SCAN's static permittivity and its slope in the strain. Their dipoles take the band edge's own slope, in place of the program's estimated offset.", "known_error": "Against measurements, and as a share of their mean size, HSE06 missed the volumes of 12 dopants in Si, Ge, GaAs and diamond by 20% on average, the pressure shifts of 16 levels in Si, Ge, GaAs and InP by 19%, and the traceless dipoles of 6 defects in Si and diamond by 26%, with every clear sign right. Most of those levels' shifts are largely the band's own. No other host was checked, and so no oxide or nitride.", "definitions": "Strain and stress are positive in tension. The conventional cell's a lies along x and its b in the plane of x and y, and tensors are listed as xx, yy, zz, yz, xz and xy. The elastic dipole is minus the formation energy's slope in the strain, with the atoms' chemical potentials fixed. The relaxation volume is that energy's slope in the pressure, where 1 Å³ is 6.24 meV/GPa. It's the crystal's change of volume at a fixed number of sites. An atom's listed neighbours are only its nearest, and may leave out bonds that are over about a tenth longer. A charged defect's values depend on where its electrons go, and have the Fermi level tied to the valence band's top unless they name the conduction band. Where a strain splits either edge, dipoles and slopes take its mean, while the series takes the highest valence state and the lowest conduction one. Under biaxial strain the crystal is a film on the named plane with a free face, and under uniaxial stress a bar along the named direction with free sides, both by linear elasticity. Slopes are for the printed orientation under each equivalent plane or direction. The series takes at each sign the one that lowers the energy most, as if the defect could turn. Each charge is oriented and turned by itself, so the difference of two charges' printed slopes needn't be a level's. The values hold only for the printed form and its copies under the host's symmetry. Any form on an unlike site or along an unlike bond wasn't strained, though it can lie close in energy and have slopes of the other sign.", "notes": ["In this host relaxation volumes, and the slopes that follow from them, can depend on the supercell's size. In r²SCAN a larger supercell changed 5 of 14 tested states' relaxation volumes in this host by 12 to 26%.", "A charged state's volume from the pressure series' energies is rough in this host. A level that involves a strongly relaxed state can depend on the cell. ", "At the charge -2: In the search this pair lay above its separated parts at every Fermi level, so it isn't bound, and would last only while they can't move.", "By the search it can also take the charge -3, at which it wasn't strained.", "All the methods share a supercell and k-point that needn't have the host's symmetry. Where an unpaired electron has nearly equal orbitals to choose from, that can pick one or turn the dipole.", "In HSE06 even the far atoms around the charge -1 moved by a mean 0.11 Å, so its dipole probably depends on the supercell."], "host_crystal": {"space_group": "P3_221", "a_b_c_Å": {"HSE06": [4.982, 4.982, 5.467], "DD-r²SCAN": [4.904, 4.904, 5.392], "r²SCAN": [4.919, 4.919, 5.416]}, "volume_per_atom_Å3": {"HSE06": 13.06, "DD-r²SCAN": 12.48, "r²SCAN": 12.61}, "bulk_modulus_GPa": {"HSE06": 32, "DD-r²SCAN": 36, "r²SCAN": 38}, "elastic_constants_in_HSE06_GPa": {"C11": 87, "C12": -3, "C13": 7, "C14": 20, "C24": -20, "C33": 94, "C44": 55, "C56": 20, "C66": 45}, "band_gap_eV": {"HSE06": 7.7, "DD-r²SCAN": 10.63, "r²SCAN": 6.61}, "gap_under_pressure_meV_per_GPa": {"HSE06": 105.0, "DD-r²SCAN": 129.0, "r²SCAN": 93.1, "G₀W₀": 77.2}, "dipole_to_add_per_unit_charge_for_the_conduction_band_in_HSE06_eV": [3.5, 3.5, 3.0, 0.0, 0.0, 0.0]}, "states": [{"charge": 0, "net_spin_μB": 1, "structure_in_HSE06": {"point_group_within_0.04_Å": "1", "in_words": "One Ga lies between the sites, with 3 O at 1.75 to 1.79 Å. One Mg lies between the sites, with 2 O at 1.82 to 1.83 Å and 1 O at 2.13 Å. One O lies between the sites, with 1 O at 1.31 Å. A site of Si, which in the perfect crystal has 4 neighbours at a mean 1.61 Å, is empty, with 3 O at 1.74 to 1.96 Å from its middle. A site of Si, which in the perfect crystal has 4 neighbours at a mean 1.61 Å, is empty, with 1 O at 1.62 Å, 1 O at 1.85 Å and 1 O at 2.04 Å from its middle. In all, the count of empty sites is 3, and that of guests and atoms off their own sites 3. The host's other largest moves are O by 0.53 Å, O by 0.43 Å, O by 0.38 Å and O by 0.32 Å. The largest moments, in μB, are 0.62 on O and 0.33 on O.", "nearest_atoms_Å": ["Ga 1.89 -0.66 1.68", "Mg -1.33 0.92 -0.14", "O -0.27 -0.56 -1.25", "O -1.17 -1.21 -1.95", "O 2.82 -0.64 0.20", "O 1.29 0.94 2.22", "O -1.75 1.87 -1.64", "O 0.56 -1.83 1.61", "O -2.44 -0.33 0.62", "O 3.48 -1.07 3.21"]}, "Bader_charges_and_volumes_in_HSE06": "Ga +2.02 e and 9.2 Å³; Mg +1.77 e and 6.2 Å³; O -0.26 e and 15.2 Å³; the perfect host's O -1.68 e and 18.2 Å³; the perfect host's Si +3.35 e and 2.7 Å³", "elastic_dipole_eV": {"HSE06": [2.2, 2.3, -0.2, -3.3, -7.5, -0.8], "DD-r²SCAN": [2.0, 3.3, -0.1, -3.5, -8.2, -0.3], "r²SCAN": [2.1, 4.0, 0.4, -3.4, -8.1, -0.2]}, "relaxation_volume_Å3": {"HSE06": 7.7, "DD-r²SCAN": 8.3, "r²SCAN": 9.8}, "slopes_of_the_formation_energy": {"meV_per_%_of_biaxial_strain": {"(0 0 1)": {"HSE06": -45, "DD-r²SCAN": -53, "r²SCAN": -61}}, "meV_per_%_of_strain_under_uniaxial_stress": {"[1 0 0]": {"HSE06": -34, "DD-r²SCAN": -30, "r²SCAN": -26}, "[1 1 0]": {"HSE06": -32, "DD-r²SCAN": -45, "r²SCAN": -47}, "[0 1 0]": {"HSE06": 1, "DD-r²SCAN": 8, "r²SCAN": -2}}}}, {"charge": -1, "net_spin_μB": 0, "structure_in_HSE06": {"point_group_within_0.1_Å": "1", "in_words": "One Ga has 3 O at 1.76 to 1.82 Å and 1 O at 1.98 Å, and lies 0.41 Å from a site of Si, which in the perfect crystal has 4 neighbours at a mean 1.61 Å. One Mg has 2 O at 1.80 to 1.83 Å and 2 O at 1.99 Å, and lies 0.45 Å from a site of Si, which in the perfect crystal has 4 neighbours at a mean 1.61 Å. One O lies between the sites, with 1 O at 1.48 Å, 1 Si at 1.67 Å and 1 Mg at 1.99 Å. A site of O, which in the perfect crystal has 2 neighbours at a mean 1.61 Å, is empty, with 1 Si at 1.78 Å and 1 Mg at 2.04 Å from its middle. A site of O, which in the perfect crystal has 2 neighbours at a mean 1.61 Å, is empty, with 1 Mg at 1.63 Å and 1 Ga at 1.70 Å from its middle. In all, the count of empty sites is 2, and that of guests and atoms off their own sites 4. The host's other largest moves are O by 0.49 Å, O by 0.48 Å, O by 0.46 Å and O by 0.43 Å.", "nearest_atoms_Å": ["Ga 1.55 -0.17 1.55", "O -0.38 -0.85 -0.71", "Mg -1.20 0.76 0.13", "O 0.65 0.08 -0.19", "Si 0.27 -1.92 -1.82", "O 0.70 -1.55 2.23", "O 3.23 -0.41 1.02", "O -1.61 2.15 -0.95", "O 1.49 1.30 2.62", "O -2.13 -0.03 1.48"]}, "Bader_charges_and_volumes_in_HSE06": "Ga +2.04 e and 8.9 Å³; Mg +1.76 e and 5.6 Å³; O -0.93 e and 15.3 Å³", "elastic_dipole_eV": {"HSE06": [9.7, 10.0, 0.6, -6.7, -6.2, -6.9], "DD-r²SCAN": [8.9, 10.3, 0.0, -8.4, -7.3, -7.1], "r²SCAN": [7.9, 9.5, -0.2, -8.6, -7.1, -6.5]}, "relaxation_volume_Å3": {"HSE06": 36.2, "DD-r²SCAN": 30.6, "r²SCAN": 26.4}, "relaxation_volume_with_the_Fermi_level_at_the_conduction_band_Å3": {"HSE06": 19.3, "DD-r²SCAN": 9.9, "r²SCAN": 11.4}, "slopes_of_the_formation_energy": {"meV_per_%_of_biaxial_strain": {"(0 0 1)": {"HSE06": -197, "DD-r²SCAN": -192, "r²SCAN": -174}}, "meV_per_%_of_strain_under_uniaxial_stress": {"[1 0 0]": {"HSE06": -118, "DD-r²SCAN": -109, "r²SCAN": -94}, "[1 1 0]": {"HSE06": -40, "DD-r²SCAN": -24, "r²SCAN": -18}, "[0 1 0]": {"HSE06": -124, "DD-r²SCAN": -113, "r²SCAN": -106}}}}, {"charge": -2, "net_spin_μB": 1, "structure_in_HSE06": {"point_group_within_0.04_Å": "1", "in_words": "One Ga has 4 O at 1.79 to 1.85 Å, and lies on a site of Si, which in the perfect crystal has 4 neighbours at a mean 1.61 Å. One Mg has 4 O at 1.86 to 2.01 Å, and lies 0.37 Å from a site of Si, which in the perfect crystal has 4 neighbours at a mean 1.61 Å. The host's other largest moves are O by 0.53 Å, O by 0.49 Å, O by 0.45 Å and O by 0.39 Å. The largest moments, in μB, are 0.89 on O.", "nearest_atoms_Å": ["Ga 0.42 -1.35 -0.97", "Mg -0.48 1.32 0.97", "O 1.42 -0.65 -2.29", "O -0.61 -2.71 -1.52", "O 1.47 -1.93 0.36", "O -1.11 2.86 0.16", "O -0.77 -0.01 -0.51", "O 1.32 1.35 1.45", "O -1.58 0.48 2.24"]}, "Bader_charges_and_volumes_in_HSE06": "Ga +2.04 e and 8.7 Å³; Mg +1.75 e and 5.0 Å³", "elastic_dipole_eV": {"HSE06": [5.6, 6.2, 2.5, -2.4, 1.9, -2.3], "DD-r²SCAN": [6.1, 6.9, 2.9, -2.3, 1.7, -2.5], "r²SCAN": [6.1, 6.5, 2.5, -2.4, 2.4, -2.2]}, "relaxation_volume_Å3": {"HSE06": 24.7, "DD-r²SCAN": 24.4, "r²SCAN": 22.0}, "relaxation_volume_with_the_Fermi_level_at_the_conduction_band_Å3": {"HSE06": -8.9, "DD-r²SCAN": -16.9, "r²SCAN": -7.8}, "slopes_of_the_formation_energy": {"meV_per_%_of_biaxial_strain": {"(0 0 1)": {"HSE06": -115, "DD-r²SCAN": -126, "r²SCAN": -120}}, "meV_per_%_of_strain_under_uniaxial_stress": {"[1 0 0]": {"HSE06": -61, "DD-r²SCAN": -58, "r²SCAN": -56}, "[1 1 0]": {"HSE06": -25, "DD-r²SCAN": -21, "r²SCAN": -18}, "[0 1 0]": {"HSE06": -79, "DD-r²SCAN": -82, "r²SCAN": -77}}}}], "levels": [{"transition": "(0/-1)", "above_the_valence_band_eV": {"HSE06": 2.44, "DD-r²SCAN": 4.29, "r²SCAN": 1.72}, "growth_of_its_distance_from_the_valence_band_meV_per_GPa": {"HSE06": 178, "DD-r²SCAN": 139, "r²SCAN": 103}, "growth_of_its_distance_from_the_conduction_band_meV_per_GPa": {"HSE06": -73, "DD-r²SCAN": -10, "r²SCAN": -10}}, {"transition": "(-1/-2)", "notes": ["These charges' lowest forms are different centres, on unlike sites, along unlike axes or with their parts exchanged. So this level and its shifts hold only if the defect can move from one to the other."], "above_the_valence_band_eV": {"HSE06": 3.5, "DD-r²SCAN": 4.79, "r²SCAN": 2.41}, "growth_of_its_distance_from_the_valence_band_meV_per_GPa": {"HSE06": -71, "DD-r²SCAN": -38, "r²SCAN": -27}, "growth_of_its_distance_from_the_conduction_band_meV_per_GPa": {"HSE06": 176, "DD-r²SCAN": 167, "r²SCAN": 120}}], "agreement_of_the_methods": "Each of the defect's volumes and slopes has 3 methods. Of the 20 that aren't close to zero, they agree on every sign, and their range is a median 26% of the largest size. They agree on the order of the charges' volumes.", "series_in_HSE06": {"hydrostatic_pressure": {"volume_change_%": [-1.5, 0.0, 1.5], "pressure_GPa": [0.52, 0.0, -0.45], "band_gap_eV": [7.754, 7.702, 7.649], "charge_0": {"change_in_formation_energy_meV": [25, 0, -19], "mean_distance_from_Ga_to_its_3_nearest_O_Å": [1.768, 1.768, 1.768], "mean_distance_from_Mg_to_its_2_nearest_O_Å": [1.832, 1.829, 1.826]}, "charge_-1": {"change_in_formation_energy_meV": [108, 0, -112], "mean_distance_from_Ga_to_its_3_nearest_O_Å": [1.785, 1.785, 1.786], "mean_distance_from_Mg_to_its_4_nearest_O_Å": [1.903, 1.903, 1.904]}, "charge_-2": {"change_in_formation_energy_meV": [76, 0, -77], "mean_distance_from_Ga_to_its_4_nearest_O_Å": [1.809, 1.81, 1.81], "mean_distance_from_Mg_to_its_4_nearest_O_Å": [1.899, 1.9, 1.902]}, "(0/-1)_above_the_valence_band_eV": [2.526, 2.443, 2.35], "(-1/-2)_between_different_centres_above_the_valence_band_eV": [3.471, 3.504, 3.538]}, "biaxial_strain_on_(0 0 1)": {"strain_%": [-2.0, -1.0, 0.0, 1.0, 2.0], "stress_GPa": [-1.82, -0.88, 0.0, 0.78, 1.53], "volume_change_per_unit_strain": 1.85, "band_gap_eV": [7.834, 7.768, 7.702, 7.633, 7.55], "rise_of_the_valence_top_beyond_its_mean_slope_meV": [-1, -1, 0, 4, 21], "charge_0": {"change_in_formation_energy_meV": [97, 47, 0, -41, -74], "mean_distance_from_Ga_to_its_3_nearest_O_Å": [1.767, 1.768, 1.768, 1.768, 1.764], "mean_distance_from_Mg_to_its_2_nearest_O_Å": [1.836, 1.832, 1.829, 1.825, 1.82]}, "charge_-1": {"change_in_formation_energy_meV": [371, 193, 0, -204, -414], "mean_distance_from_Ga_to_its_3_nearest_O_Å": [1.784, 1.785, 1.785, 1.786, 1.788], "mean_distance_from_Mg_to_its_4_nearest_O_Å": [1.906, 1.903, 1.903, 1.906, 1.908]}, "charge_-2": {"change_in_formation_energy_meV": [230, 116, 0, -122, -265], "mean_distance_from_Ga_to_its_4_nearest_O_Å": [1.808, 1.809, 1.81, 1.81, 1.811], "mean_distance_from_Mg_to_its_4_nearest_O_Å": [1.896, 1.898, 1.9, 1.903, 1.905]}, "(0/-1)_above_the_valence_band_eV": [2.717, 2.589, 2.443, 2.28, 2.103], "(-1/-2)_between_different_centres_above_the_valence_band_eV": [3.363, 3.427, 3.504, 3.586, 3.653]}, "uniaxial_stress_along_[1 0 0]_unless_another_is_named": {"strain_%": [-1.0, 0.0, 1.0], "stress_GPa": [-0.8, 0.0, 0.8], "volume_change_per_unit_strain": 0.89, "band_gap_eV": [7.733, 7.702, 7.657], "rise_of_the_valence_top_beyond_its_mean_slope_meV": [0, 0, 13], "charge_0": {"direction": ["[0 1 0]", null, "[1 0 0]"], "change_in_formation_energy_meV": [-2, 0, -37], "mean_distance_from_Ga_to_its_3_nearest_O_Å": [1.769, 1.768, 1.767], "mean_distance_from_Mg_to_its_2_nearest_O_Å": [1.831, 1.829, 1.828]}, "charge_-1": {"direction": ["[1 1 0]", null, "[0 1 0]"], "change_in_formation_energy_meV": [42, 0, -139], "mean_distance_from_Ga_to_its_3_nearest_O_Å": [1.785, 1.785, 1.785], "mean_distance_from_Mg_to_its_4_nearest_O_Å": [1.905, 1.903, 1.906]}, "charge_-2": {"direction": ["[1 1 0]", null, "[0 1 0]"], "change_in_formation_energy_meV": [24, 0, -108], "mean_distance_from_Ga_to_its_4_nearest_O_Å": [1.809, 1.81, 1.81], "mean_distance_from_Mg_to_its_4_nearest_O_Å": [1.9, 1.9, 1.902]}, "(0/-1)_above_the_valence_band_eV": [2.487, 2.443, 2.341], "(-1/-2)_between_different_centres_above_the_valence_band_eV": [3.486, 3.504, 3.535]}}, "run_times": ["HSE06 relaxation and search for lower states of the perfect supercell, in the DFT code (144 atoms): 24 s on one H200.", "HSE06 relaxation and search for lower states, in the DFT code, 3 runs (144 atoms): 27 to 35 s each on one H100.", "HSE06 relaxations and searches for lower states under strain of the perfect supercell, in the DFT code, 2 runs (144 atoms): 36 to 37 s each on one H100.", "HSE06 relaxations and searches for lower states under strain of the perfect supercell, in the DFT code, 3 runs (144 atoms): 38 to 68 s each on one H200.", "HSE06 relaxations and searches for lower states under strain, in the DFT code, 3 runs (144 atoms): 173 to 198 s each on one H100.", "DD-r²SCAN relaxation and search for lower states of the perfect supercell, in the DFT code (144 atoms): 47 s on one H200.", "DD-r²SCAN relaxation and search for lower states, in the DFT code, 3 runs (144 atoms): 41 to 72 s each on one H100.", "r²SCAN relaxation and search for lower states of the perfect supercell, in the DFT code (144 atoms): 97 s on 8 vCPUs (AMD EPYC).", "r²SCAN relaxation and search for lower states, in the DFT code, 3 runs (144 atoms): 146 to 230 s each on 8 vCPUs (AMD EPYC 9755)."]}